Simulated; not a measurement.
{"formula": "Nb2SiSe4", "space_group": "P2_1/c", "property": "band gap", "method": {"name": "HSE06, without phonons or spin–orbit coupling, but for the values that name the coupling", "program": "dft", "known_error": "In our tests on 27 semiconductors to which it gave under 1 eV, HSE06 missed the measured gap by 0.2 eV on average."}, "notes": ["HSE06's band edges were sought on its k-mesh, at points where the ground state's bands lie at or near their edges, and where its own levels pointed to a narrower gap. So a place that symmetry doesn't fix is usually taken from those bands, and is only rough.", "Coordinates of k are in the reciprocal axes of the conventional cell."], "structure": {"cell": {"a": 5.992, "b": 7.701, "c": 13.725, "beta": 107.92}, "sites": [["Nb", "4e", 0.1473, 0.0366, 0.2497], ["Nb", "4e", 0.3527, 0.7115, 0.2501], ["Si", "4e", 0.2501, 0.126, 0.7504], ["Se", "4e", 0.0674, 0.2304, 0.8805], ["Se", "4e", 0.116, 0.7289, 0.8803], ["Se", "4e", 0.3839, 0.5225, 0.6193], ["Se", "4e", 0.4325, 0.0222, 0.6199]], "relaxed_in": "r²SCAN+rVV10", "starting_structure": "a guess, made by putting other elements into another crystal's structure, and relaxing or resizing it with learned potentials"}, "values": {"band_gap_eV": 0.47, "gap_type": "indirect", "valence_top_at": "Γ", "conduction_bottom_at": "near k = (0, 0.22, 0)", "least_direct_gap_eV": 0.59, "least_direct_gap_at": "Γ", "band_gap_with_spin_orbit_eV": 0.46}, "ground_state": {"method": "r²SCAN+rVV10", "program": "dft", "energy_above_hull_meV_per_atom": 0, "band_gap_eV": 0.23, "magnetic_order": "none"}, "notes_on_the_results": {"notes": ["At their nearest, the two edges' k-points lie 0.18 Å⁻¹ apart.", "The gap with spin–orbit coupling is HSE06's, less the 0.01 eV that the coupling takes from the gap in r²SCAN on this structure."]}, "run_times": {"this_property": ["HSE06 single point with band energies, 2 runs (28 atoms, 30 k-points): 53 s (bands at 4 k-points) and 71 s (bands at 5 k-points) on 32 vCPUs (AMD EPYC).", "HSE06 single point (28 atoms, 30 k-points): 39 s on 32 vCPUs (AMD EPYC).", "r²SCAN single point (28 atoms, 16 k-points): 23 s on 4 vCPUs (AMD EPYC).", "r²SCAN single point (28 atoms, 72 k-points): 16 s on 16 vCPUs (AMD EPYC).", "r²SCAN single point with band energies, 3 runs (28 atoms, 40 k-points): from 13 s (bands at 15 k-points) to 35 s (bands at 85 k-points) on 16 vCPUs (AMD EPYC), summing to 69 s.", "r²SCAN+SOC single point with band energies (28 atoms, 30 k-points, with a search for the band edges over many further k-points): 47 s on 16 vCPUs (AMD EPYC).", "Together these used 2.1 vCPU-hours.", "Of these, the runs added for a study of the band edges with spin–orbit coupling (methods run: r²SCAN, r²SCAN+SOC) used 37 vCPU-minutes.", "A calculation may also rest on runs that weren't added for it."]}}